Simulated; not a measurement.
{"film": "amorphous In–Ga oxide (In:Ga = 1:1)", "defect": "one H in an oxygen vacancy", "series": "Single H atoms in oxygen vacancies in amorphous In–Ga oxide (In:Ga = 1:1), from site to site", "method": "Plane-wave PAW DFT in our DFT code, at the one k-point (¼, ¼, ¼) and at the film's own fixed lattice. r²SCAN found the structures, with the middle of a smooth cutoff at 330 eV in the searches and then at 540 eV. HSE06, DD-PBE0 and HISS are single points at those structures, at 510 eV. DD-PBE0 has 1/ε∞ = 0.275 of exact exchange, by the film's calculated ε∞, and HISS is a double range-separated hybrid. An even number of electrons was relaxed without spin, and then tested for a lower magnetic state in r²SCAN, but in the hybrids only at saddles with a narrow gap. \"HSE06, relaxed\" is no single point, but has each structure converged again in HSE06. At each charge DFT relaxed starting structures about the site, and for a full shell that stayed there a learned potential proposed more. The lowest form at the site was taken, which needn't be the lowest in the cell. Where hops were searched, it then settled, step by step, into any lower minimum that it reaches with its electrons kept, either over less than 0.2 eV or, if that minimum is no hop away, by a way no higher than its lowest hop. Values are for the settled form unless they say otherwise. Only forms with the H on metal were searched, and a hydroxyl beside trapped electrons may lie lower. Further electrons count as the defect's if a metal within 4.2 Å of the H has a good share of them, so their trap may be a new bond beside it. Some starts at −1 moved metals or an O by 1 to 3 Å to make room for one, and how fast such a form arises is unknown. The learned potential followed up only the first round of those starts, and only where that gave a new or lower form. A hop moves an O or H by over 1.5 Å to another site, or changes what an H is bonded to. It keeps any trapped electrons at every minimum and saddle on its way, and in r²SCAN has a barrier back of at least 0.15 eV. Its barrier is r²SCAN's highest saddle over the start, with no zero-point energy or correction for images. Where it has several, those within 0.1 eV of that one were tested too, and some lower ones, as where its prefactor is large. Its rate adds the waiting time over any of them that lengthens the wait by a quarter or more in some method. An untested one may still be the slowest. A rate is along that one way, and counts no time in any minimum but the start. A hop's end may fall further. A single hop may be undone, so these aren't the activation energies of diffusion. Climbing-image nudged elastic bands (NEBs) ran towards the likeliest neighbouring minima. A saddle was sought at each hump, and any that converged was relaxed down both sides, until saddles, or NEBs with no hump, joined the two ends, or a few rounds had run. The lowest hops found are given, with each sort of end in turn. Rates are from harmonic transition-state theory with quantum modes and no thermal expansion, times Skodje and Truhlar's tunnelling factor for a parabolic barrier. A prefactor is one saddle's rate divided by exp(−barrier/kT), so it includes the zero-point energy, which the barrier leaves out. Every method's rate has r²SCAN's prefactor, in which any other mode within 15 cm⁻¹ of zero counts as 15. The modes are the whole cell's, at the lower cutoff. Structures and charges are r²SCAN's. In, Ga and Zn count as bonded to O within 2.65, 2.35 and 2.5 Å, and to H within 2.45, 2.2 and 2.25. A bond to O is broken or made if it passes that by 0.15 Å on both sides. Coordinates are in Å from the O, the vacant site, the H or the middle of two H.", "film's_making": "The film is modelled by 8 cubic, periodic and stoichiometric cells of 180 atoms, with no surface and no hydrogen of their own. A learned potential cooled each from a melt, at 10 K/ps from 1,900 to 700 K, at no pressure. r²SCAN relaxed the cells to zero pressure, though a cube keeps a shear stress of about 1 GPa, and aged them: it put a vacancy (neutral, and +2) or a proton at each O, or a hydride beside each metal atom, relaxed, undid that and relaxed again, and kept any form that was over 0.04 eV lower with no O–O or metal–metal bond. A wider search can still find lower ones. A sputtered or ALD film isn't made so, and its structure may differ.", "known_errors": "At 34 sites r²SCAN's search was repeated with twice the effort and another seed. Of their 50 lowest barriers, 37 stayed within 0.05 eV. The rest moved by a median of 24%, and three several-fold, mostly as the defect began in another form. At the full cutoff and with opposite finite differences, 12 hops' r²SCAN prefactors moved by 0.08 of a decade (root mean square; 20%), but the harmonic approximation itself wasn't tested. Converged again in cells eight times as large, in r²SCAN at the lower cutoff, 61 barriers moved by 0.10 eV (root mean square; 12% of their mean), and most where the defect rearranges the film widely. Nine more had saddles whose filled level lay over r²SCAN's conduction edge or within 0.3 eV of it, and at least four of those ionised. Even with their electrons kept at the defect, the nine fell by 25% on average (17% in HSE06 at those structures), and two by over 75%. At the same structures, 31 r²SCAN barriers differed in VASP by 0.05 eV (root mean square; 6%). Against the RPA at the same structures, 36 barriers of defects with H were on average 12% lower in r²SCAN, and 7 to 8% in HSE06 and DD-PBE0, while HISS's scattered by 12%. For 24 of bare vacancies, the root mean square difference was 5% in HSE06 and DD-PBE0, 10% in r²SCAN and 14% in HISS.", "lab_check": "We found no measured barrier or rate that is known to be this defect's, so these values are unchecked. Models of films' anneals and transistors' drift that were built on like calculations have missed their tests against measurements.", "cell": {"atoms": "In36 Ga36 O108", "side_Å": 13.21, "film's_density_g/cm³": 6.02}, "site": "cell 2, site 170 (In2Ga), an O that was chosen at random, apart from its cell's others", "charges": [{"charge": "+1", "start": {"vacant_O_site_in_the_perfect_film": {"its_metals_(and_how_many_O_each_has)": "Ga at 1.81 Å (4 O), In at 2.05 Å (5 O), In at 2.21 Å (6 O)", "Bader_charge_e": -1.3, "electron's_potential_energy_over_the_mean_at_O_eV": 0.33}, "hydrogen_is": "H on metal", "hydrogen": [{"nearest_O_Å": 2.578, "its_metals": "Ga at 1.60 Å (3 O), In at 1.94 Å (4 O)", "Bader_charge_e": -0.44}]}, "search": "36 relaxations at neighbouring places, 27 NEBs and 35 saddles", "hops": [{"hop": "from H on metal to a hydroxyl", "saddles_on_the_way": 1, "H_moves_Å": [1.86], "film's_change": {"furthest_move": "In by 0.45 Å"}, "saddle": {"its_unstable_mode_moves_most": "H", "hydrogen": [{"nearest_O_Å": 1.416, "next_O_Å": 2.64, "between_those_O_Å": 2.75, "nearest_O's_metals": "Ga at 1.90 Å (4 O), In at 2.18 Å (5 O), In at 2.32 Å (4 O)", "its_metals": "Ga at 2.00 Å (3 O), In at 2.00 Å (4 O)", "Bader_charge_e": 0.01}], "atoms_within_3.5_Å_of_the_moving_H_xyz": "H 0.00 0.00 0.00; O 0.22 0.88 -1.09; Ga -0.14 -1.23 1.57; In 1.96 -0.37 -0.19; O -0.80 2.30 1.03; Ga -0.88 0.30 -2.52; In -2.29 0.95 1.33; O -2.77 -0.87 0.33; O -1.33 -0.33 2.62; O -0.85 -1.52 -2.53; In -0.17 3.00 -0.83; O 2.20 -1.33 -2.03; Ga 0.73 -2.40 -2.14; O -2.57 0.91 -1.91; O 1.21 -1.28 2.91; O -1.00 -2.92 1.46; O 3.31 1.02 0.43; O 2.65 -2.19 0.65", "imaginary_wavenumber_cm⁻¹": 1404}, "end": {"hydrogen_is": "a hydroxyl", "hydrogen": [{"nearest_O_Å": 0.975, "next_O_Å": 2.06, "between_those_O_Å": 2.71, "nearest_O's_metals": "Ga at 1.93 Å (4 O), In at 2.18 Å (5 O), In at 2.64 Å (4 O)", "Bader_charge_e": 0.56}], "trapped_electrons": {"of_the_highest_filled_level": "Ga with 3 O has 19% (and gains 0.56 e), In with 4 O has 17% (and gains 0.60 e)", "closest_of_those_metals": "Ga–In at 2.62 Å, against 3.34 in the perfect film"}}, "end_over_the_start_eV": {"r²SCAN": -0.04, "HSE06": -0.16, "DD-PBE0": -0.15, "HISS": -0.06, "HSE06, relaxed": -0.16}, "barrier_eV": {"r²SCAN": 1.18, "HSE06": 1.19, "DD-PBE0": 1.22, "HISS": 1.41, "HSE06, relaxed": 1.18}, "barrier's_range_across_methods": {"eV": 0.23, "percent_of_their_mean": 19}, "zero-point_change_eV": -0.08, "rates": {"100 °C": {"prefactor_THz": 560.0, "log10_of_the_rate_per_second": {"r²SCAN": -1.1, "HSE06": -1.3, "DD-PBE0": -1.7, "HISS": -4.3, "HSE06, relaxed": -1.3}, "range_in_decades": 3.1, "H's_rate_over_D's": 6.2}, "250 °C": {"prefactor_THz": 110.0, "log10_of_the_rate_per_second": {"r²SCAN": 2.7, "HSE06": 2.6, "DD-PBE0": 2.3, "HISS": 0.5, "HSE06, relaxed": 2.6}, "range_in_decades": 2.2, "H's_rate_over_D's": 2.5}, "400 °C": {"prefactor_THz": 67.0, "log10_of_the_rate_per_second": {"r²SCAN": 5.0, "HSE06": 5.0, "DD-PBE0": 4.7, "HISS": 3.3, "HSE06, relaxed": 5.0}, "range_in_decades": 1.7, "H's_rate_over_D's": 2.0}}}, {"hop": "from H on metal to a hydroxyl", "saddles_on_the_way": 1, "H_moves_Å": [2.65], "film's_change": {"furthest_move": "In by 0.45 Å", "bonds_broken": "1 In–O"}, "saddle": {"its_unstable_mode_moves_most": "H", "hydrogen": [{"nearest_O_Å": 1.473, "its_metals": "Ga at 1.74 Å (3 O), In at 1.92 Å (4 O)", "Bader_charge_e": -0.12}], "atoms_within_3.5_Å_of_the_moving_H_xyz": "H 0.00 0.00 0.00; O 1.38 -0.51 0.13; Ga -1.31 0.24 1.11; In 0.52 1.59 -0.94; O -0.03 0.22 2.50; Ga 1.33 -0.96 1.93; O -0.73 -2.06 -1.52; O 1.04 0.32 -2.55; O -2.27 -1.35 0.89; Ga -0.45 -0.73 -2.73; O 0.55 -2.65 1.69; In 3.19 -0.67 -0.99; O -2.46 1.35 1.95; O 2.06 2.72 -0.22; In 0.72 -3.32 -0.62", "imaginary_wavenumber_cm⁻¹": 1182}, "end": {"hydrogen_is": "a hydroxyl", "hydrogen": [{"nearest_O_Å": 0.978, "next_O_Å": 1.94, "between_those_O_Å": 2.91, "nearest_O's_metals": "Ga at 1.91 Å (4 O), In at 2.18 Å (6 O)", "Bader_charge_e": 0.58}], "trapped_electrons": {"of_the_highest_filled_level": "Ga with 3 O has 20% (and gains 0.58 e), In with 3 O has 18% (and gains 0.58 e)", "closest_of_those_metals": "Ga–In at 2.65 Å, against 3.34 in the perfect film"}}, "end_over_the_start_eV": {"r²SCAN": -0.51, "HSE06": -0.6, "DD-PBE0": -0.58, "HISS": -0.47, "HSE06, relaxed": -0.6}, "barrier_eV": {"r²SCAN": 1.2, "HSE06": 1.23, "DD-PBE0": 1.27, "HISS": 1.43, "HSE06, relaxed": 1.23}, "barrier's_range_across_methods": {"eV": 0.22, "percent_of_their_mean": 17}, "zero-point_change_eV": -0.08, "rates": {"100 °C": {"prefactor_THz": 400.0, "log10_of_the_rate_per_second": {"r²SCAN": -1.7, "HSE06": -2.1, "DD-PBE0": -2.5, "HISS": -4.7, "HSE06, relaxed": -2.0}, "range_in_decades": 3.0, "H's_rate_over_D's": 3.4}, "250 °C": {"prefactor_THz": 150.0, "log10_of_the_rate_per_second": {"r²SCAN": 2.6, "HSE06": 2.3, "DD-PBE0": 2.0, "HISS": 0.4, "HSE06, relaxed": 2.3}, "range_in_decades": 2.1, "H's_rate_over_D's": 2.1}, "400 °C": {"prefactor_THz": 100.0, "log10_of_the_rate_per_second": {"r²SCAN": 5.0, "HSE06": 4.8, "DD-PBE0": 4.5, "HISS": 3.3, "HSE06, relaxed": 4.8}, "range_in_decades": 1.7, "H's_rate_over_D's": 1.8}}}, {"hop": "H moves among the metals", "saddles_on_the_way": 1, "H_moves_Å": [3.54], "film's_change": {"furthest_move": "O by 1.31 Å", "move_over_0.5_Å": "4 O and 1 In", "bonds_broken": "2 In–O", "bonds_made": "2 In–O and 1 Ga–O"}, "saddle": {"its_unstable_mode_moves_most": "H", "hydrogen": [{"nearest_O_Å": 2.56, "its_metals": "In at 1.79 Å (4 O)", "Bader_charge_e": -0.4}], "atoms_within_3.5_Å_of_the_moving_H_xyz": "H 0.00 0.00 0.00; In 0.24 -1.53 -0.91; O -1.54 -0.74 -1.91; O 2.32 -1.05 -0.69; In -1.76 1.36 -1.60; In 1.08 1.60 1.98; O -2.67 0.78 0.21; O -0.76 2.50 1.33; O 1.85 -0.38 2.32; O -0.86 0.19 2.91; O 2.34 1.94 0.20; O -0.22 2.71 -1.47; In 2.65 0.76 -1.51; O -0.10 -3.19 0.37; Ga -2.19 1.32 1.98; Ga 2.94 -1.15 1.06", "imaginary_wavenumber_cm⁻¹": 46}, "end": {"hydrogen_is": "H on metal", "hydrogen": [{"nearest_O_Å": 2.47, "its_metals": "In at 1.90 Å (4 O), In at 2.24 Å (5 O), In at 2.26 Å (5 O)", "Bader_charge_e": -0.47}]}, "end_over_the_start_eV": {"r²SCAN": 1.15, "HSE06": 1.24, "DD-PBE0": 1.29, "HISS": 1.54, "HSE06, relaxed": 1.24}, "barrier_eV": {"r²SCAN": 1.38, "HSE06": 1.49, "DD-PBE0": 1.54, "HISS": 1.82, "HSE06, relaxed": 1.5}, "barrier's_range_across_methods": {"eV": 0.44, "percent_of_their_mean": 29}, "zero-point_change_eV": -0.1, "rates": {"100 °C": {"prefactor_THz": 850.0, "log10_of_the_rate_per_second": {"r²SCAN": -3.7, "HSE06": -5.3, "DD-PBE0": -5.9, "HISS": -9.7, "HSE06, relaxed": -5.3}, "range_in_decades": 6.0, "H's_rate_over_D's": 1.3}, "250 °C": {"prefactor_THz": 510.0, "log10_of_the_rate_per_second": {"r²SCAN": 1.4, "HSE06": 0.3, "DD-PBE0": -0.2, "HISS": -2.9, "HSE06, relaxed": 0.3}, "range_in_decades": 4.3, "H's_rate_over_D's": 1.2}, "400 °C": {"prefactor_THz": 400.0, "log10_of_the_rate_per_second": {"r²SCAN": 4.3, "HSE06": 3.4, "DD-PBE0": 3.0, "HISS": 0.9, "HSE06, relaxed": 3.4}, "range_in_decades": 3.3, "H's_rate_over_D's": 1.1}}}]}], "note_on_the_runs": "A run of rough relaxations has up to four, with the time of all and the steps of the longest.", "run_times": ["rough r²SCAN relaxations of a search, in our DFT code, 9 runs (180 atoms): 392 to 1,036 s each on 8 vCPUs (AMD EPYC, Intel Xeon).", "rough r²SCAN bands, with their saddles and descents, in our DFT code, 27 runs (180 atoms): 314 to 2,057 s each on 8 vCPUs (AMD EPYC).", "r²SCAN saddle search and single point, in our DFT code, 3 runs (180 atoms): 409 to 545 s each on 8 vCPUs (AMD EPYC, Intel Xeon).", "single points in HSE06, DD-PBE0, HISS, with the search for lower states, in our DFT code, 6 runs (180 atoms): 44 to 59 s each on one H200.", "HSE06 saddle search and single point, in our DFT code, 3 runs (180 atoms): 28 to 36 s each on one H200.", "r²SCAN relaxation and single point, in our DFT code, 3 runs (180 atoms): 290 to 316 s each on 8 vCPUs (AMD EPYC).", "HSE06 relaxation and single point, in our DFT code, 3 runs (180 atoms): 24 to 35 s each on one H200.", "the whole cell's rough r²SCAN force constants, by finite differences, in our DFT code, 4 runs (180 atoms): 187 to 230 s each on one H200."]}